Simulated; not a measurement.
{"material": "amorphous Ge₂₅Se₇₅", "family": "chalcogenide glasses", "design": {"Ge": 25, "As": 0, "Sb": 0, "Si": 0, "Ga": 0, "chalcogens": {"Se": 100}}, "nominal_atomic_percent": {"Ge": 25, "Se": 75.0}, "method": "One small cell of this glass, which a learned potential quenched from the melt. r²SCAN-D3 in the DFT code relaxed the atoms without spin, in a cell whose volume the potential had set, and HSE06 was run on the result. A gap lies between a cell's highest filled and lowest empty levels at Γ. The gap without tail states leaves about four orbitals per hundred atoms out of each band. The formation energy is from the elements' crystals, with no correction. The quench is many orders of magnitude faster than any real melt's, and the glass has no hydrogen or pores, so a deposited film may be denser or lighter. This composition may crystallise or unmix when it is really melted. In tests r²SCAN-D3 lowered the potential's resting cells by 20 to 75 meV/atom, so the potential's structures are approximate.", "check_against_measurements": "None of these values has been checked against measurements.", "atoms_in_the_cell": {"Ge": 20, "Se": 60}, "shows_crystalline_order": false, "formation_energy_ev_per_atom": -0.12, "r2scan_gap_ev": 0.917, "r2scan_gap_without_tail_states_ev": 1.423, "hse06_gap_ev": 1.416, "hse06_gap_without_tail_states_ev": 1.958, "relaxation": {"converged": true, "steps": 36, "energy_change_ev": -2.189, "largest_force_left_ev_per_angstrom": 0.073}, "structure_from_the_learned_potential": {"cubic_cell_side_angstrom": 13.835, "positions_angstrom": {"Ge": [[11.183, 8.918, 1.97], [9.008, 6.886, 9.639], [8.906, 6.461, 1.869], [4.625, 0.903, 2.907], [3.773, 8.631, 2.715], [4.305, 1.044, 6.411], [10.679, 6.014, 12.55], [2.072, 6.661, 4.83], [3.903, 12.652, 0.7], [2.657, 6.343, 9.895], [9.988, 13.087, 11.332], [6.776, 11.826, 12.117], [7.175, 11.363, 6.177], [3.951, 3.268, 9.09], [7.66, 1.481, 4.736], [6.899, 9.608, 9.216], [13.516, 12.673, 10.611], [12.922, 1.048, 12.478], [10.043, 11.778, 4.019], [11.058, 0.576, 5.356]], "Se": [[4.356, 7.098, 4.411], [2.769, 10.615, 3.572], [8.022, 10.572, 4.086], [2.001, 11.396, 1.465], [1.634, 4.352, 5.212], [12.347, 5.556, 9.335], [11.657, 11.22, 2.374], [9.041, 8.654, 1.014], [6.687, 5.622, 1.664], [8.721, 3.253, 5.908], [8.069, 12.145, 0.27], [2.99, 0.037, 8.111], [4.416, 6.004, 11.466], [10.215, 5.27, 8.356], [5.708, 9.313, 1.527], [1.768, 4.2, 9.377], [1.419, 11.261, 9.794], [9.32, 6.616, 4.212], [13.182, 4.677, 5.627], [12.863, 8.201, 0.439], [4.089, 1.041, 9.929], [8.615, 10.669, 7.946], [7.745, 13.326, 10.533], [4.984, 10.462, 6.406], [5.658, 4.387, 10.326], [0.241, 9.219, 9.674], [12.261, 4.55, 11.475], [10.568, 1.363, 12.279], [10.249, 1.924, 7.121], [10.307, 8.819, 9.9], [5.636, 12.679, 2.324], [10.045, 11.416, 13.022], [1.286, 7.789, 11.218], [6.635, 0.024, 6.413], [6.939, 7.342, 8.517], [4.714, 3.338, 6.838], [11.41, 12.225, 9.595], [5.826, 7.319, 0.271], [13.524, 12.643, 12.997], [2.271, 7.456, 1.319], [3.559, 7.325, 7.933], [4.399, 12.13, 12.289], [1.087, 1.397, 1.649], [9.48, 0.385, 3.449], [12.27, 3.426, 3.884], [0.642, 7.35, 3.021], [11.489, 8.246, 12.217], [4.86, 10.744, 8.758], [13.124, 1.305, 4.476], [11.161, 12.155, 6.064], [13.79, 2.736, 0.068], [8.475, 5.853, 11.723], [2.922, 0.701, 4.522], [3.361, 1.291, 0.773], [1.487, 7.767, 6.863], [0.092, 1.17, 10.326], [10.609, 5.092, 0.919], [6.196, 2.619, 3.253], [7.059, 9.522, 11.587], [11.401, 7.705, 4.034]]}}, "structure_relaxed_by_dft": {"cubic_cell_side_angstrom": 13.835, "positions_angstrom": {"Ge": [[11.18, 8.342, 1.955], [9.124, 7.05, 9.255], [8.828, 6.056, 1.562], [4.896, 0.903, 2.945], [3.357, 8.145, 2.683], [4.997, 2.297, 6.43], [10.649, 5.951, 12.152], [1.661, 6.254, 5.091], [3.809, 12.448, 0.809], [2.324, 7.345, 9.956], [10.041, 13.406, 11.776], [6.908, 11.88, 12.367], [7.27, 11.263, 6.195], [3.714, 4.229, 9.362], [8.092, 1.004, 4.56], [6.966, 9.711, 9.254], [13.456, 13.107, 10.388], [13.148, 1.359, 12.456], [10.262, 11.114, 4.274], [11.439, 13.682, 5.65]], "Se": [[3.839, 7.164, 4.793], [2.155, 10.148, 3.235], [8.183, 10.057, 4.331], [1.796, 11.185, 1.179], [1.552, 4.112, 6.179], [12.259, 5.551, 8.909], [11.763, 10.566, 2.583], [8.964, 8.363, 1.108], [6.567, 5.314, 1.398], [9.338, 2.672, 5.704], [8.122, 11.944, 0.587], [3.291, 1.115, 7.747], [4.522, 7.405, 10.853], [10.2, 5.489, 7.778], [5.347, 8.881, 1.627], [1.566, 5.127, 9.965], [0.858, 11.6, 9.086], [9.197, 5.903, 3.903], [13.069, 3.902, 5.686], [12.899, 7.937, 0.448], [3.945, 1.923, 9.855], [8.582, 11.043, 8.121], [7.767, 13.732, 11.132], [5.081, 10.343, 6.45], [5.188, 5.146, 10.969], [13.618, 9.806, 10.253], [11.825, 4.289, 10.855], [10.804, 1.582, 12.84], [10.229, 1.134, 7.243], [10.476, 8.84, 9.712], [5.295, 12.372, 2.647], [10.114, 11.547, 13.248], [1.479, 8.879, 11.563], [6.594, 13.552, 5.815], [7.034, 7.569, 8.256], [4.364, 4.698, 7.159], [11.178, 12.655, 9.828], [5.618, 7.063, 0.161], [13.778, 12.917, 12.76], [2.33, 6.407, 1.465], [2.289, 8.459, 7.814], [4.512, 12.047, 12.419], [1.46, 1.914, 1.675], [10.012, 13.557, 3.648], [12.989, 2.466, 3.826], [0.493, 6.281, 2.969], [11.56, 8.171, 12.124], [4.86, 10.706, 8.764], [13.563, 0.407, 4.818], [11.489, 11.406, 6.29], [0.515, 3.026, 13.725], [8.467, 5.954, 11.276], [3.416, 1.836, 4.456], [3.647, 1.133, 0.772], [0.44, 7.711, 6.585], [13.772, 1.608, 10.166], [10.557, 4.866, 0.452], [7.027, 2.006, 2.703], [7.322, 9.671, 11.59], [11.289, 7.0, 3.96]]}}, "run_times": ["a learned potential's quench at 0.5 K/ps in LAMMPS, 4 melts to a run, 4 runs (400 atoms): 4,093 to 7,153 s each on 4 vCPUs (AMD EPYC, Intel Xeon).", "a learned potential's quench of 6 small cells in LAMMPS (80 atoms): 276 s on 4 vCPUs (AMD EPYC).", "r²SCAN-D3 relaxation, 6 runs (80 atoms): 290 to 515 s each on 16 vCPUs (AMD EPYC, Intel Xeon).", "r²SCAN-D3 single point, 6 runs (80 atoms): 8 to 27 s each on 16 vCPUs (AMD EPYC, Intel Xeon).", "HSE06 single point, 6 runs (80 atoms): 31 to 88 s each on 16 vCPUs (AMD EPYC, Intel Xeon)."]}